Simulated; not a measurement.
{"formula": "Y2MnN3", "space_group": "Immm", "property": "magnetic ground state among collinear orders", "method": {"name": "r²SCAN", "program": "dft", "known_error": "On insulators without a U in our tests, it told rightly whether a magnet has a net moment or is an antiferromagnet in 124 of 135, missed measured ordered moments by 0.4 μB on average, and gave an order to 9 of 22 that really have none. Its competing phases and elements may have used any of our builds. Put on one zero, their energies agreed within 0.13 meV per atom in nine of ten, but about one magnetic run in fifty ended in another state."}, "notes": ["The moments are spins alone, and a site's is that within a sphere whose radius is about 0.4 of its atom's shortest bond."], "caution": "Some of these results are doubtful; see the notes after them.", "structure": {"cell": {"a": 3.322, "b": 3.743, "c": 12.404}, "sites": [["Y", "4i", 0, 0, 0.3484], ["Mn", "2a", 0, 0, 0], ["N", "2d", 0.5, 0, 0.5], ["N", "4i", 0, 0, 0.1618]], "relaxed_in": "r²SCAN", "starting_structure": "a guess, made by putting other elements into another crystal's structure, and relaxing or resizing it with learned potentials"}, "values": {"magnetic_order": "antiferromagnetic", "kind_of_order_is_decided_in_this_method": true, "net_moment_μB_per_formula_unit": 0.0, "site_moments_μB": {"Mn": [2.74, -2.74]}, "list_of_orders": [{"order": "the ground state's order (spins opposed in all of the Mn–Mn pairs at 3.37 Å, all at 3.69 Å and half at 6.68 Å)", "energy_meV_per_magnetic_atom": -193}, {"order": "spins opposed in half of the Mn–Mn pairs at 3.37 Å, all at 3.69 Å and half at 6.68 Å", "energy_meV_per_magnetic_atom": -141}, {"order": "spins opposed in none of the Mn–Mn pairs at 3.37 Å, all at 3.69 Å and half at 6.68 Å", "energy_meV_per_magnetic_atom": -132}, {"order": "parallel spins", "energy_meV_per_magnetic_atom": 0}]}, "ground_state": {"method": "r²SCAN", "program": "dft", "energy_above_hull_meV_per_atom": 28}, "notes_on_the_results": {"notes": ["By their coarse meshes of k-points, the list's energies can be several meV off.", "Spins are opposed in all of the Mn–Mn pairs at 3.32 Å and in all at 3.74 Å. The spins form alternating (110) layers, 2.5 Å apart. The pairs that N bridges at over 140° are Mn–N–Mn at 3.74 Å (180°), all opposed.", "This is the lowest state found from 11 collinear starts. The list's distances and energies, per Mn, are from rougher runs with fewer k-points, on the structure relaxed from parallel spins. With the two compared states relaxed and with the full k-points, this state lies 226 meV per Mn below parallel spins. The list leaves out further states, from 0.0 up.", "Calculated moments can open a gap as narrow as this crystal's in one that is really a metal, as r²SCAN's do in TaSe₂, though a real gap may also be wider."]}}